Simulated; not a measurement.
{"formula": "Fr2NaCmI6", "space_group": "Fm-3m", "property": "Bader charges", "method": {"name": "r²SCAN+rVV10, with Bader's analysis of the density", "program": "our DFT code", "known_error": "In our tests on over 100 crystals, our DFT code's and VASP's mean charges of an element differed by 0.01 e in the median, and by about 0.3 e at most, in perchlorates, where our DFT code's match a calculation with all the electrons."}, "notes": ["A Bader charge is not an oxidation state: in a salt it's usually smaller, and in an alloy it also counts how the atoms share the space.", "Our own script averages the atoms' charges, and gives any maximum of the density on a bond between two like atoms of a non-metal or metalloid to those atoms.", "The values leave out spin–orbit coupling.", "The remaining notes are on the crystal's structure and ground state.", "Nearly all the compounds of Cm and Fr from which the hull is built are copies of like elements' compounds, so a missing competing phase is likelier than usual.", "The gap of a halide in r²SCAN+rVV10 is typically 25 to 35% too narrow, by our tests.", "With spin–orbit coupling a gap in r²SCAN+rVV10 is usually too narrow, so it needn't be nearer the real one than the gap without.", "r²SCAN+rVV10 can choose the wrong magnetic order, or give one to a crystal that really has none."], "caution": "The crystal's structure or ground state is in some doubt; see the notes after the results.", "structure": {"cell": {"a": 12.227}, "sites": [["Fr", "8c", 0.25, 0.25, 0.25], ["Na", "4a", 0, 0, 0], ["Cm", "4b", 0.5, 0.5, 0.5], ["I", "24e", 0.2509, 0, 0]], "relaxed_in": "r²SCAN+rVV10", "starting_structure": "a guess, made by putting other elements into another crystal's structure, with its cell estimated from like compounds, by learned potentials and a fit to DFT's volumes"}, "values": {"mean_charges_e": {"Fr": 0.86, "Na": 0.86, "Cm": 1.79, "I": -0.73}, "mean_basin_volumes_Å3": {"Fr": 49.1, "Na": 9.4, "Cm": 20.9, "I": 54.3}}, "ground_state": {"method": "r²SCAN+rVV10", "program": "our DFT code", "energy_above_hull_meV_per_atom": 2, "magnetic_order": "ferromagnetic", "kind_of_order_is_decided_in_this_method": false}, "notes_on_the_results": {"notes": ["The remaining notes are on the crystal's structure and ground state.", "The magnetic order is undecided, since the lowest states are too close to rank with confidence. The spins lie 8.6 Å or more apart and hardly couple, so they would be paramagnetic at all but the lowest temperatures."]}, "run_times": {"this_property": ["Our DFT code, r²SCAN+rVV10 single point with Bader charges (10 atoms, 108 k-points, spin-polarised): 2.2 min on 4 vCPUs (Intel Xeon)."]}}